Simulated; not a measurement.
{"subject": "Diffusion of W along the Σ11 (332)[1-10] symmetric tilt boundary of Mo (bcc)", "series": ["Solutes and the host's own atoms diffusing along the Σ11 (332)[1-10] symmetric tilt boundary of Mo (bcc), in which the moving element changes", "Diffusion of W along grain boundaries of Mo (bcc), in which the boundary changes", "Diffusion of W along the Σ11 (332)[1-10] symmetric tilt boundary of metals, in which the host changes"], "method": "Plane-wave PAW r²SCAN, at a cutoff of 450 eV, with no spin–orbit coupling, zero-point energy, tunnelling or entropy. The periodic cell has 152 sites and one defect, 10.3 Å from its images. Its size is fixed, as are the atoms at its second boundary, 13.0 Å away. The perfect crystal's cell has 128 sites, and meshes that are about as dense. A learned potential proposed the defect's forms and the hops between them, some of several atoms at once, within about 4.5 Å of the boundary. An optimiser of ours then relaxed on r²SCAN's forces the forms that might be lowest, and the forms and saddles of the lowest routes, aiming at 0.03 eV/Å, on 4 k-points and with a Gaussian smearing of 0.25 eV. Those runs had no spin. It passed by those of the host's hops that the potential, corrected by the case's DFT results, put about 0.3 eV or more under their route's top. Hops in which atoms pass from site to site in a ring round the cell were left out. Each relaxed hop was traced from end to end, in steps that move no atom by more than about 1 Å, so a short one may have no points but its ends and its top. No frequencies were calculated. Each energy is a single point on 24 k-points, with a search for lower electronic states, extrapolated from a smearing of 0.15 eV. There the program solves a few k-points and interpolates to the rest, and the search's trials take a coarser mesh. The other methods are such single points on r²SCAN's deciding structures, on 24 k-points, scaled to their own volume of Mo: PBEsol (330 eV, lengths × 0.9932) and RPBE (330 eV, lengths × 1.008). Lengths, charges and moments are r²SCAN's. A route is a chain of hops that carries W on without end, at least partly along the named direction, and its migration barrier is its highest point over that defect's lowest form. A guest and its vacancy or extra atom travel together, within about half the cell's width, so routes on which they part are left out. Each activation energy counts from the lowest state in its own cell, so where the boundary binds the mover it can have a higher one than the crystal and still carry more. An activation energy adds the cost of forming that defect from the lowest state of W in the same cell, with the host's atoms taken from or given to the perfect crystal.", "known_errors": "In random cases without a gap, a second search, twice as hard and on another potential, changed the easiest direction's value by 0.03 eV on average (2% of the mean value), and by over 0.1 eV in 4 of 32, and the other direction's by 0.02 eV on average (1% of the mean value), and by over 0.1 eV in 3 of 32. In tests, mostly of metals' grain boundaries, a new search in a cell of about twice the area changed the easiest direction's value by 0.15 eV on average (8% of the mean value), and by over 0.1 eV in 7 of 12, and the other direction's by 0.13 eV on average (6% of the mean value), and by over 0.1 eV in 3 of 11. One ordered boundary or interface at 0 K isn't a real one, which is more disordered and has many routes.", "lab_check": "This sort missed its lab check, of activation energies in metals. Differences between guests in one metal were off by 0.41 eV, or 148% of their measured size. Differences between metals' self-diffusion were off by 0.50 eV, or 54% of their measured size. Most guests' measurements are of the triple product, which includes segregation, and were compared with the route's top over the guest in the perfect crystal. The median of three of our higher-energy boundaries stood for a polycrystal. Each was taken in its easiest direction, though a real polycrystal needs the harder ones too.", "clean_boundary": {"method": "r²SCAN", "crystal": "bcc", "sigma": 11, "disorientation_deg": 50.48, "energy_J_m2": 1.934, "excess_volume_A": 0.22, "work_of_separation_J_m2": 4.58, "roomiest_hole_radius_A": 2.0, "roomiest_hole_radius_in_the_bulk_A": 1.76, "repeat_in_coincidence_cells": 1, "found_by": "A search of 5,443 trials on interatomic potentials, ranked by the learned PET-MAD, varied the grains' slide, the boundary's number of atoms and its repeat, at the crystal's composition. r²SCAN relaxed the lowest candidates, and this is the lowest of those that ended soundly, or the simplest that ties with it. Another form lies within 3% of its energy."}, "in_the_perfect_crystal": [{"defect": "W on a site", "searched": {"PET-MAD": {"starts": 5, "forms": 1}, "r²SCAN": {"forms": 1}}, "forms": [{"form": "A", "W": {"neighbours_A": {"Mo": [2.73, 2.73, 2.73, 2.73, 2.73, 2.73, 2.73, 2.73, 3.15, 3.15, 3.15, 3.15, 3.15, 3.15]}, "next_atom_beyond_those_A": 4.46, "Voronoi_volume_A3": 15.7, "from_the_nearest_Mo_site_A": 0.0, "Bader_charge_e": -0.18}, "over_the_lowest_form_eV": {"r²SCAN": 0.0}}], "lowest_form_over_the_lowest_state_of_W_here_eV": {"r²SCAN": 0.0, "PBEsol": 0.0, "RPBE": 0.0}}, {"defect": "W in place of Mo, with one Mo vacancy", "searched": {"PET-MAD": {"starts": 25, "forms": 6, "paths": 16}, "r²SCAN": {"forms": 6, "paths": 1}}, "forms": [{"form": "A", "W": {"neighbours_A": {"Mo": [2.71, 2.71, 2.71, 2.71, 2.75, 2.75, 2.75, 2.75, 3.14, 3.14, 3.14, 3.14, 3.18]}, "next_atom_beyond_those_A": 4.41, "Voronoi_volume_A3": 15.9, "from_the_nearest_Mo_site_A": 0.03, "Bader_charge_e": -0.25}, "emptiest_Mo_site_before_it_was_emptied": {"neighbours_A": {"Mo": [2.73, 2.73, 2.73, 2.73, 2.73, 2.73, 2.73, 2.73, 3.15, 3.15, 3.15, 3.15, 3.15, 3.15]}, "next_atom_beyond_those_A": 4.46, "Voronoi_volume_A3": 15.6}, "nearest_atom_to_that_site_now_A": 2.71, "W_to_that_A": 3.12, "over_the_lowest_form_eV": {"r²SCAN": 0.0}}, {"form": "B", "W": {"neighbours_A": {"Mo": [2.7, 2.71, 2.71, 2.73, 2.73, 2.73, 2.73, 3.12, 3.13, 3.13, 3.16, 3.16, 3.16]}, "next_atom_beyond_those_A": 4.43, "Voronoi_volume_A3": 17.1, "from_the_nearest_Mo_site_A": 0.02, "Bader_charge_e": -0.12}, "emptiest_Mo_site_before_it_was_emptied": {"neighbours_A": {"Mo": [2.73, 2.73, 2.73, 2.73, 2.73, 2.73, 2.73, 2.73, 3.15, 3.15, 3.15, 3.15, 3.15, 3.15]}, "next_atom_beyond_those_A": 4.46, "Voronoi_volume_A3": 15.6}, "nearest_atom_to_that_site_now_A": 2.7, "W_to_that_A": 2.71, "over_the_lowest_form_eV": {"r²SCAN": 0.05}}], "lowest_form_over_the_lowest_state_of_W_here_eV": {"r²SCAN": 3.06, "PBEsol": 2.97, "RPBE": 2.76}, "main_hops": [{"hop": 1, "between_forms": ["B", "B"], "atoms_that_move_A": [["W", 2.69]], "W_at_the_top": {"neighbours_A": {"Mo": [2.67, 2.67, 2.67, 2.67, 2.67, 2.67]}, "next_atom_beyond_those_A": 3.37, "Voronoi_volume_A3": 19.4, "Bader_charge_e": -0.01}, "top_over_its_two_ends_eV": {"r²SCAN": [1.6, 1.6]}, "top_over_the_lowest_form_eV": {"r²SCAN": 1.65}}], "lowest_route_in_any_direction": {"hops_in_a_repeat": 5, "repeat_A": 2.74, "highest_hop": 1, "migration_barrier_eV": {"r²SCAN": 1.65, "PBEsol": 1.5, "RPBE": 1.45}}}, {"defect": "W as an interstitial, or on a site beside an interstitial Mo atom", "not_calculated": "The learned potential put this defect's forms, and any routes that it found, over 1 eV above another's."}], "at_the_boundary": [{"defect": "W on a site", "searched": {"PET-MAD": {"starts": 23, "forms": 9}, "r²SCAN": {"forms": 7}}, "forms": [{"form": "A", "W": {"height_A": 3.78, "neighbours_A": {"Mo": [2.72, 2.72, 2.72, 2.74, 2.74, 2.74, 2.75, 2.85, 3.08, 3.08, 3.15, 3.16, 3.16, 3.16]}, "next_atom_beyond_those_A": 4.3, "Voronoi_volume_A3": 15.8, "from_the_nearest_Mo_site_A": 0.01, "Bader_charge_e": -0.17}, "over_the_lowest_form_eV": {"r²SCAN": 0.0}}, {"form": "B", "W": {"height_A": 3.15, "neighbours_A": {"Mo": [2.57, 2.69, 2.71, 2.71, 2.71, 2.74, 2.74, 2.74, 3.13, 3.14, 3.14, 3.14, 3.24, 3.25]}, "next_atom_beyond_those_A": 4.35, "Voronoi_volume_A3": 15.4, "from_the_nearest_Mo_site_A": 0.01, "Bader_charge_e": -0.13}, "over_the_lowest_form_eV": {"r²SCAN": 0.04}}, {"form": "C", "W": {"height_A": 1.87, "neighbours_A": {"Mo": [2.55, 2.67, 2.67, 2.68, 2.71, 2.71, 2.8, 2.8, 3.08, 3.08, 3.11, 3.14]}, "next_atom_beyond_those_A": 3.79, "Voronoi_volume_A3": 15.5, "from_the_nearest_Mo_site_A": 0.01, "Bader_charge_e": -0.22}, "over_the_lowest_form_eV": {"r²SCAN": 0.06}}], "lowest_form_over_the_lowest_state_of_W_here_eV": {"r²SCAN": 0.0, "PBEsol": 0.0, "RPBE": 0.0}}, {"defect": "W in place of Mo, with one Mo vacancy", "searched": {"PET-MAD": {"starts": 188, "forms": 203, "paths": 491}, "r²SCAN": {"forms": 45, "paths": 15, "further_tops_looked_at": 33}}, "forms": [{"form": "A", "W": {"height_A": 4.44, "neighbours_A": {"Mo": [2.68, 2.71, 2.71, 2.74, 2.74, 2.74, 2.74, 2.75, 3.12, 3.13, 3.15, 3.15, 3.16, 3.16]}, "next_atom_beyond_those_A": 4.43, "Voronoi_volume_A3": 15.6, "from_the_nearest_Mo_site_A": 0.05, "Bader_charge_e": -0.12}, "emptiest_Mo_site_before_it_was_emptied": {"height_A": 0.65, "neighbours_A": {"Mo": [2.53, 2.55, 2.66, 2.66, 2.66, 2.92, 2.92, 3.0, 3.0, 3.01, 3.01, 3.11]}, "next_atom_beyond_those_A": 4.18, "Voronoi_volume_A3": 15.6}, "nearest_atom_to_that_site_now_A": 2.31, "W_to_that_A": 4.22, "over_the_lowest_form_eV": {"r²SCAN": 0.0}}, {"form": "B", "W": {"height_A": 2.4, "neighbours_A": {"Mo": [2.7, 2.71, 2.73, 2.74, 2.76, 2.78, 2.79, 3.01, 3.01, 3.13, 3.13, 3.17, 3.19, 3.22]}, "next_atom_beyond_those_A": 4.18, "Voronoi_volume_A3": 16.2, "from_the_nearest_Mo_site_A": 0.07, "Bader_charge_e": -0.13}, "emptiest_Mo_site_before_it_was_emptied": {"height_A": 0.65, "neighbours_A": {"Mo": [2.53, 2.55, 2.66, 2.66, 2.66, 2.92, 2.92, 3.0, 3.0, 3.01, 3.01, 3.11]}, "next_atom_beyond_those_A": 4.18, "Voronoi_volume_A3": 15.6}, "nearest_atom_to_that_site_now_A": 2.31, "W_to_that_A": 4.11, "over_the_lowest_form_eV": {"r²SCAN": 0.04}}, {"form": "C", "W": {"height_A": 2.39, "neighbours_A": {"Mo": [2.66, 2.7, 2.73, 2.75, 2.76, 2.76, 2.77, 2.98, 3.13, 3.16, 3.2, 3.22, 3.27]}, "next_atom_beyond_those_A": 4.13, "Voronoi_volume_A3": 16.7, "from_the_nearest_Mo_site_A": 0.07, "Bader_charge_e": -0.19}, "emptiest_Mo_site_before_it_was_emptied": {"height_A": 0.65, "neighbours_A": {"Mo": [2.53, 2.55, 2.66, 2.66, 2.66, 2.92, 2.92, 3.0, 3.0, 3.01, 3.01, 3.11]}, "next_atom_beyond_those_A": 4.18, "Voronoi_volume_A3": 15.6}, "nearest_atom_to_that_site_now_A": 2.3, "W_to_that_A": 2.95, "over_the_lowest_form_eV": {"r²SCAN": 0.07}}, {"form": "D", "W": {"height_A": 0.72, "neighbours_A": {"Mo": [2.64, 2.76, 2.9, 2.92, 2.94, 2.94, 2.96, 3.08, 3.15, 3.26, 3.27]}, "next_atom_beyond_those_A": 3.39, "Voronoi_volume_A3": 19.3, "from_the_nearest_Mo_site_A": 0.27, "Bader_charge_e": -0.06}, "emptiest_Mo_site_before_it_was_emptied": {"height_A": 0.65, "neighbours_A": {"Mo": [2.53, 2.55, 2.66, 2.66, 2.66, 2.92, 2.92, 3.0, 3.0, 3.01, 3.01, 3.11]}, "next_atom_beyond_those_A": 4.18, "Voronoi_volume_A3": 15.6}, "nearest_atom_to_that_site_now_A": 2.3, "W_to_that_A": 2.55, "over_the_lowest_form_eV": {"r²SCAN": 0.14}}, {"form": "E", "W": {"height_A": 1.82, "neighbours_A": {"Mo": [2.51, 2.66, 2.66, 2.67, 2.74, 2.81, 2.81, 3.03, 3.12, 3.12, 3.12]}, "next_atom_beyond_those_A": 3.64, "Voronoi_volume_A3": 17.1, "from_the_nearest_Mo_site_A": 0.09, "Bader_charge_e": -0.14}, "emptiest_Mo_site_before_it_was_emptied": {"height_A": 0.65, "neighbours_A": {"Mo": [2.53, 2.55, 2.66, 2.66, 2.66, 2.92, 2.92, 3.0, 3.0, 3.01, 3.01, 3.11]}, "next_atom_beyond_those_A": 4.18, "Voronoi_volume_A3": 15.6}, "nearest_atom_to_that_site_now_A": 2.31, "W_to_that_A": 2.57, "over_the_lowest_form_eV": {"r²SCAN": 0.15}}, {"form": "F", "W": {"height_A": 0.71, "neighbours_A": {"Mo": [2.52, 2.53, 2.63, 2.66, 2.67, 2.85, 2.86, 2.99, 3.0, 3.05, 3.08]}, "next_atom_beyond_those_A": 4.16, "Voronoi_volume_A3": 15.8, "from_the_nearest_Mo_site_A": 0.1, "Bader_charge_e": -0.35}, "emptiest_Mo_site_before_it_was_emptied": {"height_A": 1.87, "neighbours_A": {"Mo": [2.53, 2.66, 2.67, 2.68, 2.71, 2.71, 2.81, 2.81, 3.09, 3.09, 3.11, 3.15]}, "next_atom_beyond_those_A": 3.78, "Voronoi_volume_A3": 15.5}, "nearest_atom_to_that_site_now_A": 2.12, "W_to_that_A": 2.56, "over_the_lowest_form_eV": {"r²SCAN": 0.47}}, {"form": "G", "W": {"height_A": 0.67, "neighbours_A": {"Mo": [2.55, 2.55, 2.71, 2.72, 2.87, 2.9, 2.91, 2.98, 3.04, 3.12, 3.18]}, "next_atom_beyond_those_A": 4.02, "Voronoi_volume_A3": 18.4, "from_the_nearest_Mo_site_A": 0.22, "Bader_charge_e": -0.2}, "emptiest_Mo_site_before_it_was_emptied": {"height_A": 0.96, "neighbours_A": {"Mo": [2.66, 2.66, 2.78, 2.81, 2.81, 2.87, 3.0, 3.0, 3.24, 3.24, 3.25, 3.25, 3.25, 3.43]}, "next_atom_beyond_those_A": 3.78, "Voronoi_volume_A3": 17.8}, "nearest_atom_to_that_site_now_A": 2.44, "W_to_that_A": 2.45, "over_the_lowest_form_eV": {"r²SCAN": 1.14}}], "lowest_form_over_the_lowest_state_of_W_here_eV": {"r²SCAN": 1.79, "PBEsol": 1.86, "RPBE": 1.71}, "main_hops": [{"hop": 1, "between_forms": ["E", "F"], "atoms_that_move_A": [["W", 2.47]], "W_at_the_top": {"height_A": 1.35, "neighbours_A": {"Mo": [2.43, 2.6, 2.6, 2.69]}, "next_atom_beyond_those_A": 3.08, "Voronoi_volume_A3": 18.5, "Bader_charge_e": -0.03}, "top_over_its_two_ends_eV": {"r²SCAN": [1.12, 0.8]}, "top_over_the_lowest_form_eV": {"r²SCAN": 1.27}}, {"hop": 2, "between_forms": ["one that isn't listed", "one that isn't listed"], "atoms_that_move_A": [["Mo", 2.47]], "Mo_at_the_top": {"height_A": 1.98, "neighbours_A": {"Mo": [2.56, 2.66, 2.67, 2.7, 2.74, 3.0, 3.01]}, "next_atom_beyond_those_A": 3.31, "Voronoi_volume_A3": 19.9, "Bader_charge_e": 0.06}, "top_over_the_lowest_form_eV": {"r²SCAN": 1.52}}, {"hop": 3, "between_forms": ["one that isn't listed", "one that isn't listed"], "atoms_that_move_A": [["Mo", 2.35]], "Mo_at_the_top": {"height_A": 1.99, "neighbours_A": {"Mo": [2.55, 2.67, 2.7, 2.75, 3.01, 3.01], "W": [2.68]}, "next_atom_beyond_those_A": 3.3, "Voronoi_volume_A3": 19.9, "Bader_charge_e": 0.06}, "top_over_the_lowest_form_eV": {"r²SCAN": 1.52}}, {"hop": 4, "between_forms": ["one that isn't listed", "one that isn't listed"], "atoms_that_move_A": [["Mo", 2.37]], "Mo_at_the_top": {"height_A": 1.99, "neighbours_A": {"Mo": [2.55, 2.67, 2.68, 2.7, 2.74, 3.0, 3.01]}, "next_atom_beyond_those_A": 3.29, "Voronoi_volume_A3": 19.9, "Bader_charge_e": 0.05}, "top_over_the_lowest_form_eV": {"r²SCAN": 1.52}}, {"hop": 5, "between_forms": ["D", "G"], "atoms_that_move_A": [["W", 2.34]], "W_at_the_top": {"height_A": 0.66, "neighbours_A": {"Mo": [2.6, 2.66, 2.68, 2.69, 2.79, 2.92, 3.14, 3.19]}, "next_atom_beyond_those_A": 3.34, "Voronoi_volume_A3": 20.0, "Bader_charge_e": -0.09}, "top_over_its_two_ends_eV": {"r²SCAN": [1.49, 0.5]}, "top_over_the_lowest_form_eV": {"r²SCAN": 1.63}}], "lowest_route_along_[1-10]": {"hops_in_a_repeat": 14, "repeat_A": {"[1-10]": 4.46, "[11-3]": 0.0}, "highest_hop": 5, "migration_barrier_eV": {"r²SCAN": 1.63, "PBEsol": 1.56, "RPBE": 1.47}}, "lowest_route_along_[11-3]": {"hops_in_a_repeat": 20, "repeat_A": {"[1-10]": 0.0, "[11-3]": 5.23}, "highest_hop": 1, "migration_barrier_eV": {"r²SCAN": 1.27, "PBEsol": 1.12, "RPBE": 1.11}}}, {"defect": "W as an interstitial, or on a site beside an interstitial Mo atom", "searched": {"PET-MAD": {"starts": 157, "forms": 128, "paths": 1651}, "r²SCAN": {"forms": 69, "paths": 29, "further_tops_looked_at": 125}}, "forms": [{"form": "A", "W": {"height_A": 4.54, "neighbours_A": {"Mo": [2.68, 2.7, 2.71, 2.73, 2.73, 2.73, 2.74, 2.75, 3.12, 3.13, 3.15, 3.15, 3.16, 3.17]}, "next_atom_beyond_those_A": 4.22, "Voronoi_volume_A3": 15.5, "from_the_nearest_Mo_site_A": 0.05, "Bader_charge_e": -0.16}, "Mo_atom_farthest_off_a_site": {"height_A": 0.83, "neighbours_A": {"Mo": [2.29, 2.36, 2.54, 2.68, 2.69, 2.74, 2.74, 2.87, 2.87]}, "next_atom_beyond_those_A": 3.13, "Voronoi_volume_A3": 14.1, "from_the_nearest_Mo_site_A": 1.8}, "W_to_that_A": 6.3, "host_atoms_well_off_their_sites": 1, "over_the_lowest_form_eV": {"r²SCAN": 0.0}}, {"form": "B", "W": {"height_A": 2.54, "neighbours_A": {"Mo": [2.69, 2.71, 2.72, 2.72, 2.75, 2.77, 2.77, 2.8, 3.06, 3.07, 3.12, 3.12, 3.21, 3.24]}, "next_atom_beyond_those_A": 3.88, "Voronoi_volume_A3": 15.7, "from_the_nearest_Mo_site_A": 0.1, "Bader_charge_e": -0.16}, "Mo_atom_farthest_off_a_site": {"height_A": 0.83, "neighbours_A": {"Mo": [2.29, 2.36, 2.54, 2.68, 2.69, 2.74, 2.74, 2.88, 2.88]}, "next_atom_beyond_those_A": 3.12, "Voronoi_volume_A3": 14.1, "from_the_nearest_Mo_site_A": 1.79}, "W_to_that_A": 3.88, "host_atoms_well_off_their_sites": 2, "over_the_lowest_form_eV": {"r²SCAN": 0.02}}, {"form": "C", "W": {"height_A": 3.81, "neighbours_A": {"Mo": [2.64, 2.72, 2.72, 2.73, 2.73, 2.76, 2.76, 2.93, 3.02, 3.15, 3.16, 3.17, 3.21, 3.41]}, "next_atom_beyond_those_A": 4.31, "Voronoi_volume_A3": 16.2, "from_the_nearest_Mo_site_A": 0.05, "Bader_charge_e": -0.1}, "Mo_atom_farthest_off_a_site": {"height_A": 0.91, "neighbours_A": {"Mo": [2.29, 2.42, 2.48, 2.65, 2.65, 2.74, 2.75, 2.88, 2.89]}, "next_atom_beyond_those_A": 3.15, "Voronoi_volume_A3": 14.0, "from_the_nearest_Mo_site_A": 1.76}, "W_to_that_A": 5.53, "host_atoms_well_off_their_sites": 2, "over_the_lowest_form_eV": {"r²SCAN": 0.02}}, {"form": "D", "W": {"height_A": 1.4, "neighbours_A": {"Mo": [2.47, 2.55, 2.69, 2.69, 2.71, 2.84, 2.84, 2.94, 3.03, 3.06, 3.06, 3.15, 3.16]}, "next_atom_beyond_those_A": 3.47, "Voronoi_volume_A3": 15.3, "from_the_nearest_Mo_site_A": 0.45, "Bader_charge_e": -0.19}, "Mo_atom_farthest_off_a_site": {"height_A": 0.96, "neighbours_A": {"Mo": [2.29, 2.45, 2.63, 2.63, 2.77, 2.78, 2.89, 2.89], "W": [2.47]}, "next_atom_beyond_those_A": 3.19, "Voronoi_volume_A3": 14.0, "from_the_nearest_Mo_site_A": 1.74}, "W_to_that_A": 2.47, "host_atoms_well_off_their_sites": 2, "over_the_lowest_form_eV": {"r²SCAN": 0.1}}, {"form": "E", "W": {"height_A": 0.82, "neighbours_A": {"Mo": [2.32, 2.38, 2.56, 2.69, 2.69, 2.72, 2.72, 2.87, 2.87]}, "next_atom_beyond_those_A": 3.11, "Voronoi_volume_A3": 14.2, "from_the_nearest_Mo_site_A": 1.8, "Bader_charge_e": -0.36}, "host_atoms_well_off_their_sites": 1, "over_the_lowest_form_eV": {"r²SCAN": 0.3}}, {"form": "F", "W": {"height_A": 1.69, "neighbours_A": {"Mo": [2.5, 2.52, 2.55, 2.56, 2.65, 2.81, 2.94, 3.05, 3.14]}, "next_atom_beyond_those_A": 3.15, "Voronoi_volume_A3": 16.0, "from_the_nearest_Mo_site_A": 1.29, "Bader_charge_e": -0.16}, "Mo_atom_farthest_off_a_site": {"height_A": 1.68, "neighbours_A": {"Mo": [2.44, 2.5, 2.54, 2.7, 2.85, 2.97, 3.06], "W": [2.55]}, "next_atom_beyond_those_A": 3.11, "Voronoi_volume_A3": 15.9, "from_the_nearest_Mo_site_A": 1.41}, "W_to_that_A": 2.55, "host_atoms_well_off_their_sites": 3, "over_the_lowest_form_eV": {"r²SCAN": 0.76}}, {"form": "G", "W": {"height_A": 1.3, "neighbours_A": {"Mo": [2.34, 2.45, 2.58, 2.59, 2.67, 2.89, 2.94, 2.95]}, "next_atom_beyond_those_A": 3.39, "Voronoi_volume_A3": 15.8, "from_the_nearest_Mo_site_A": 1.1, "Bader_charge_e": -0.14}, "Mo_atom_farthest_off_a_site": {"height_A": 0.34, "neighbours_A": {"W": [2.34], "Mo": [2.42, 2.51, 2.61, 2.61, 2.85, 2.86, 2.86, 2.87]}, "next_atom_beyond_those_A": 3.18, "Voronoi_volume_A3": 14.3, "from_the_nearest_Mo_site_A": 1.45}, "W_to_that_A": 2.34, "host_atoms_well_off_their_sites": 1, "over_the_lowest_form_eV": {"r²SCAN": 0.79}}], "lowest_form_over_the_lowest_state_of_W_here_eV": {"r²SCAN": 2.33, "PBEsol": 2.3, "RPBE": 2.17}, "main_hops": [{"hop": 1, "between_forms": ["E", "D"], "atoms_that_move_A": [["W", 2.1], ["Mo", 1.2], ["Mo", 1.18], ["Mo", 0.9]], "W_at_the_top": {"height_A": 1.14, "neighbours_A": {"Mo": [2.38, 2.39, 2.55, 2.55, 2.66, 2.81, 2.86, 2.87]}, "next_atom_beyond_those_A": 3.16, "Voronoi_volume_A3": 15.2, "Bader_charge_e": -0.25}, "top_over_its_two_ends_eV": {"r²SCAN": [0.4, 0.6]}, "top_over_the_lowest_form_eV": {"r²SCAN": 0.7}}, {"hop": 2, "between_forms": ["G", "F"], "atoms_that_move_A": [["Mo", 1.21], ["W", 1.08]], "W_at_the_top": {"height_A": 1.56, "neighbours_A": {"Mo": [2.34, 2.47, 2.53, 2.54, 2.74, 2.86]}, "next_atom_beyond_those_A": 3.05, "Voronoi_volume_A3": 15.8, "Bader_charge_e": -0.15}, "top_over_its_two_ends_eV": {"r²SCAN": [0.32, 0.35]}, "top_over_the_lowest_form_eV": {"r²SCAN": 1.11}}], "lowest_route_along_[1-10]": {"hops_in_a_repeat": 14, "repeat_A": {"[1-10]": 4.46, "[11-3]": 0.0}, "highest_hop": 2, "migration_barrier_eV": {"r²SCAN": 1.11, "PBEsol": 1.1, "RPBE": 1.05}}, "lowest_route_along_[11-3]": {"hops_in_a_repeat": 18, "repeat_A": {"[1-10]": 0.0, "[11-3]": 5.22}, "highest_hop": 1, "migration_barrier_eV": {"r²SCAN": 0.7, "PBEsol": 0.68, "RPBE": 0.68}}}], "result": {"in the perfect crystal": {"carried_in_r²SCAN_by": "W in place of Mo, with one Mo vacancy", "activation_energy_eV": {"r²SCAN": 4.71, "PBEsol": 4.47, "RPBE": 4.21}}, "along [1-10]": {"carried_in_r²SCAN_by": "W in place of Mo, with one Mo vacancy", "activation_energy_eV": {"r²SCAN": 3.42, "PBEsol": 3.39, "RPBE": 3.17}}, "along [11-3]": {"carried_in_r²SCAN_by": "W as an interstitial, or on a site beside an interstitial Mo atom", "activation_energy_eV": {"r²SCAN": 3.03, "PBEsol": 2.97, "RPBE": 2.82}}, "segregation_energy_eV_negative_if_bound": {"r²SCAN": 0.01, "PBEsol": 0.01, "RPBE": 0.01}, "easiest_top_over_the_lowest_state_in_the_perfect_crystal_eV": {"r²SCAN": 3.05, "PBEsol": 2.98, "RPBE": 2.83}, "easiest_direction_less_the_perfect_crystal_eV": {"r²SCAN": -1.68, "PBEsol": -1.5, "RPBE": -1.39}, "agreement": "The methods agree on the sign. In r²SCAN, PBEsol and RPBE the activation energy is lower along the boundary. They span 0.29 eV, or 17% of the largest.", "with_the_segregation_energy_counted": {"about": "That difference plus the segregation energy is the change in the activation energy of the flux of W, while it's dilute and in equilibrium with the perfect crystal. A strongly bound one soon fills its sites, and then gains less.", "easiest_direction_less_the_perfect_crystal_eV": {"r²SCAN": -1.67, "PBEsol": -1.49, "RPBE": -1.38}, "agreement": "The methods agree on the sign. In r²SCAN, PBEsol and RPBE that flux has a lower activation energy along the boundary. They span 0.29 eV, or 17% of the largest."}, "log10_rates": {"about": "The common logarithm of (kT/h) exp(−E/kT), per second, with that activation energy as E. The prefactor is assumed, and entropies and correlation are left out, so it may be off by a few powers of ten.", "at_100_C": {"easiest direction": {"r²SCAN": -28.0, "PBEsol": -27.2, "RPBE": -25.2, "spread": 2.8}, "perfect crystal": {"r²SCAN": -50.7, "PBEsol": -47.5, "RPBE": -44.0, "spread": 6.7}}, "at_400_C": {"easiest direction": {"r²SCAN": -9.5, "PBEsol": -9.1, "RPBE": -8.0, "spread": 1.5}, "perfect crystal": {"r²SCAN": -22.1, "PBEsol": -20.3, "RPBE": -18.4, "spread": 3.7}}}}, "structures": {"of": "W as an interstitial, or on a site beside an interstitial Mo atom, at the boundary, relaxed in r²SCAN", "cell_A": [[8.9117, 5.225, 0.0], [-8.9117, 5.225, 0.0], [0.0, 0.0, 25.9668]], "boundary_at_z_A": 12.98, "symbols": "Mo Mo Mo Mo Mo Mo Mo Mo Mo Mo Mo Mo Mo Mo Mo Mo Mo Mo Mo Mo Mo Mo Mo Mo Mo Mo Mo Mo Mo Mo Mo Mo Mo Mo Mo Mo Mo Mo Mo Mo Mo Mo Mo Mo Mo Mo Mo Mo Mo Mo Mo Mo Mo Mo Mo Mo Mo Mo Mo Mo Mo Mo Mo Mo Mo Mo Mo Mo Mo Mo Mo Mo Mo Mo Mo Mo Mo Mo Mo Mo Mo Mo Mo Mo Mo Mo Mo Mo Mo Mo Mo Mo Mo Mo Mo Mo Mo Mo Mo Mo Mo Mo Mo Mo Mo Mo Mo Mo Mo Mo Mo Mo Mo Mo Mo Mo Mo Mo Mo Mo Mo Mo Mo Mo Mo Mo Mo Mo Mo Mo Mo Mo Mo Mo Mo Mo Mo Mo Mo Mo Mo Mo Mo Mo Mo Mo Mo Mo Mo Mo Mo Mo W", "lowest_form_A": [[-4.46, 6.32, 0.65], [-2.23, 10.14, 0.96], [-4.46, 8.68, 1.87], [-4.46, 6.07, 24.1], [-2.23, 7.52, 25.01], [-4.46, 8.94, 25.31], [0.0, 1.1, 0.65], [2.23, 4.91, 0.96], [0.0, 3.46, 1.87], [0.0, 0.85, 24.1], [2.23, 2.3, 25.01], [0.0, 3.71, 25.31], [0.0, 6.32, 0.65], [2.23, 10.14, 0.96], [0.0, 8.68, 1.87], [0.0, 6.07, 24.1], [2.23, 7.52, 25.01], [0.0, 8.94, 25.31], [4.46, 6.32, 0.65], [6.68, 10.14, 0.96], [4.46, 8.68, 1.87], [4.46, 6.07, 24.1], [6.68, 7.52, 25.01], [4.46, 8.94, 25.31], [-2.23, 7.26, 2.43], [-4.46, 5.82, 3.13], [-2.23, 9.64, 3.76], [-4.46, 8.21, 4.47], [-2.23, 6.79, 5.08], [-4.47, 5.35, 5.78], [-2.22, 9.18, 6.45], [-4.46, 7.74, 7.11], [-2.23, 6.32, 7.66], [-4.46, 10.11, 8.46], [-2.22, 8.74, 9.14], [-4.5, 7.28, 9.77], [-2.22, 6.01, 10.08], [-4.46, 9.57, 11.08], [-2.22, 8.18, 12.01], [-4.4, 6.7, 12.32], [-4.46, 9.34, 13.64], [-2.23, 5.05, 12.16], [-4.51, 7.0, 14.89], [-2.23, 8.43, 15.48], [-4.47, 9.85, 16.16], [-2.23, 5.67, 14.43], [-4.47, 7.48, 17.52], [-2.23, 8.9, 18.17], [-4.46, 10.32, 18.84], [-2.23, 6.53, 19.53], [-4.46, 7.95, 20.18], [-2.23, 9.38, 20.86], [-4.46, 5.58, 21.5], [-2.23, 7.01, 22.21], [-4.46, 8.42, 22.83], [-2.23, 9.87, 23.53], [2.23, 2.03, 2.44], [-0.0, 0.59, 3.14], [2.23, 4.41, 3.76], [-0.0, 2.98, 4.47], [2.22, 1.56, 5.12], [-0.0, 0.13, 5.79], [2.23, 3.92, 6.45], [-0.0, 2.5, 7.14], [2.22, 1.07, 7.81], [0.02, 4.87, 8.43], [2.24, 3.43, 9.15], [0.0, 2.01, 9.81], [2.23, 0.57, 10.51], [0.1, 4.3, 11.05], [2.27, 2.89, 12.02], [0.07, 1.44, 12.33], [0.02, 4.1, 13.67], [2.24, 0.29, 14.0], [0.0, 1.74, 14.88], [2.22, 3.17, 15.47], [0.02, 4.62, 16.21], [2.22, 0.8, 16.81], [0.0, 2.24, 17.52], [2.23, 3.66, 18.17], [0.01, 5.09, 18.86], [2.22, 1.3, 19.51], [0.0, 2.72, 20.18], [2.23, 4.15, 20.86], [-0.0, 0.35, 21.5], [2.23, 1.78, 22.2], [0.0, 3.19, 22.83], [2.23, 4.64, 23.53], [2.23, 7.26, 2.44], [0.0, 5.82, 3.13], [2.22, 9.63, 3.76], [0.0, 8.21, 4.47], [2.24, 6.78, 5.12], [0.02, 5.35, 5.78], [2.23, 9.15, 6.45], [0.01, 7.74, 7.11], [2.24, 6.29, 7.81], [0.01, 10.11, 8.46], [2.23, 8.65, 9.15], [0.05, 7.28, 9.77], [2.24, 5.8, 10.51], [0.01, 9.57, 11.08], [2.19, 8.11, 12.02], [-0.04, 6.7, 12.31], [0.0, 9.34, 13.63], [2.21, 5.52, 14.0], [0.04, 7.0, 14.88], [2.24, 8.4, 15.46], [0.01, 9.85, 16.16], [2.24, 6.02, 16.81], [-2.23, 6.04, 16.91], [2.23, 8.89, 18.17], [0.0, 10.32, 18.84], [2.23, 6.52, 19.51], [0.0, 7.95, 20.18], [2.23, 9.38, 20.86], [-0.0, 5.57, 21.5], [2.23, 7.01, 22.2], [0.0, 8.42, 22.83], [2.23, 9.86, 23.53], [6.68, 7.26, 2.44], [4.46, 5.82, 3.14], [6.68, 9.63, 3.76], [4.46, 8.2, 4.47], [6.68, 6.79, 5.12], [4.46, 5.36, 5.79], [6.69, 9.14, 6.45], [4.47, 7.73, 7.14], [6.68, 6.31, 7.82], [4.44, 10.09, 8.43], [6.69, 8.68, 9.19], [4.46, 7.23, 9.81], [6.69, 5.8, 10.56], [4.36, 9.53, 11.05], [6.68, 7.81, 12.76], [4.39, 6.66, 12.33], [4.43, 9.32, 13.67], [6.68, 5.5, 14.04], [4.45, 6.97, 14.88], [6.68, 8.37, 15.52], [4.43, 9.84, 16.2], [6.68, 6.02, 16.82], [4.46, 7.46, 17.52], [6.68, 8.88, 18.19], [4.44, 10.32, 18.86], [6.68, 6.52, 19.52], [4.45, 7.95, 20.18], [6.68, 9.38, 20.86], [4.45, 5.58, 21.5], [6.68, 7.01, 22.2], [4.45, 8.42, 22.83], [6.68, 9.86, 23.54], [0.01, 7.48, 17.52]], "top_of_the_easiest_route_A": [[-4.46, 6.32, 0.65], [-2.23, 10.14, 0.96], [-4.46, 8.68, 1.87], [-4.46, 6.07, 24.1], [-2.23, 7.52, 25.01], [-4.46, 8.94, 25.31], [0.0, 1.1, 0.65], [2.23, 4.91, 0.96], [0.0, 3.46, 1.87], [0.0, 0.85, 24.1], [2.23, 2.3, 25.01], [0.0, 3.71, 25.31], [0.0, 6.32, 0.65], [2.23, 10.14, 0.96], [0.0, 8.68, 1.87], [0.0, 6.07, 24.1], [2.23, 7.52, 25.01], [0.0, 8.94, 25.31], [4.46, 6.32, 0.65], [6.68, 10.14, 0.96], [4.46, 8.68, 1.87], [4.46, 6.07, 24.1], [6.68, 7.52, 25.01], [4.46, 8.94, 25.31], [-2.23, 7.27, 2.44], [-4.46, 5.83, 3.13], [-2.23, 9.66, 3.76], [-4.46, 8.23, 4.47], [-2.23, 6.82, 5.09], [-4.47, 5.39, 5.78], [-2.22, 9.23, 6.45], [-4.45, 7.79, 7.11], [-2.22, 6.39, 7.69], [-4.45, 10.18, 8.47], [-2.22, 8.8, 9.13], [-4.49, 7.35, 9.76], [-2.22, 6.15, 10.22], [-4.45, 9.63, 11.1], [-2.22, 8.29, 11.98], [-4.5, 9.27, 13.64], [-2.23, 5.5, 14.26], [-4.49, 6.9, 14.87], [-2.23, 8.32, 15.47], [-4.47, 9.77, 16.18], [-2.23, 5.98, 16.85], [-4.47, 7.41, 17.51], [-2.23, 8.84, 18.17], [-4.46, 10.26, 18.84], [-2.23, 6.48, 19.51], [-4.46, 7.91, 20.18], [-2.23, 9.35, 20.86], [-4.46, 5.55, 21.5], [-2.23, 6.99, 22.2], [-4.46, 8.4, 22.83], [-2.23, 9.85, 23.53], [2.23, 2.05, 2.44], [-0.0, 0.61, 3.14], [2.23, 4.43, 3.76], [-0.0, 3.01, 4.47], [2.22, 1.6, 5.12], [0.0, 0.17, 5.79], [2.23, 3.97, 6.45], [-0.0, 2.55, 7.14], [2.22, 1.13, 7.8], [0.02, 4.95, 8.42], [2.26, 3.48, 9.13], [-0.01, 2.09, 9.82], [2.22, 0.65, 10.5], [0.2, 4.43, 11.04], [2.31, 2.94, 11.97], [0.1, 1.47, 12.34], [-0.02, 4.05, 13.64], [2.27, 0.22, 13.95], [0.03, 1.65, 14.92], [2.2, 3.1, 15.46], [0.02, 4.55, 16.2], [2.24, 0.74, 16.82], [0.01, 2.17, 17.53], [2.23, 3.61, 18.17], [0.01, 5.04, 18.85], [2.23, 1.25, 19.51], [0.0, 2.68, 20.18], [2.23, 4.12, 20.85], [0.0, 0.32, 21.5], [2.23, 1.76, 22.2], [0.0, 3.18, 22.83], [2.23, 4.62, 23.53], [2.23, 7.27, 2.44], [0.0, 5.83, 3.13], [2.22, 9.66, 3.76], [-0.0, 8.23, 4.47], [2.24, 6.82, 5.12], [0.02, 5.39, 5.78], [2.23, 9.2, 6.45], [0.01, 7.79, 7.11], [2.25, 6.35, 7.8], [0.0, 10.18, 8.47], [2.21, 8.71, 9.13], [0.05, 7.35, 9.76], [2.25, 5.88, 10.5], [0.0, 9.63, 11.1], [2.16, 8.17, 11.97], [-0.12, 6.72, 12.31], [0.04, 9.27, 13.64], [2.19, 5.45, 13.96], [0.03, 6.9, 14.88], [2.25, 8.33, 15.46], [0.02, 9.77, 16.18], [2.22, 5.96, 16.82], [0.01, 7.41, 17.51], [2.23, 8.83, 18.17], [0.0, 10.26, 18.84], [2.22, 6.48, 19.51], [0.0, 7.91, 20.18], [2.23, 9.34, 20.85], [-0.0, 5.55, 21.5], [2.23, 6.98, 22.2], [-0.0, 8.4, 22.83], [2.23, 9.85, 23.53], [6.68, 7.27, 2.44], [4.46, 5.83, 3.14], [6.68, 9.66, 3.76], [4.46, 8.23, 4.47], [6.68, 6.82, 5.12], [4.46, 5.4, 5.79], [6.69, 9.2, 6.46], [4.47, 7.78, 7.14], [6.69, 6.37, 7.81], [4.44, 10.17, 8.43], [6.69, 8.79, 9.16], [4.48, 7.31, 9.82], [6.69, 5.9, 10.58], [4.28, 9.66, 11.04], [6.68, 7.57, 13.06], [4.36, 6.68, 12.34], [4.48, 9.28, 13.64], [6.69, 5.32, 14.08], [4.43, 6.88, 14.93], [6.68, 8.31, 15.59], [4.43, 9.77, 16.2], [6.68, 5.94, 16.84], [4.45, 7.4, 17.53], [6.68, 8.83, 18.19], [4.45, 10.27, 18.84], [6.68, 6.47, 19.52], [4.45, 7.91, 20.18], [6.68, 9.34, 20.86], [4.45, 5.55, 21.5], [6.68, 6.99, 22.2], [4.45, 8.4, 22.83], [6.68, 9.85, 23.54], [-4.32, 6.72, 12.31], [-2.22, 4.4, 11.84]]}, "run_times": ["search for forms and paths on the learned potential PET-MAD, 40 runs (127 to 153 atoms): 2 to 3,818 s each on 8 vCPUs (AMD EPYC, AMD EPYC 9755, Intel Xeon).", "search for forms and paths on the learned potential PET-MAD, 3 runs (151 to 153 atoms): 91 to 5,447 s each on 16 vCPUs (AMD EPYC, AMD EPYC 9755).", "force constants on the learned potential PET-MAD, from which DFT's optimiser starts, 52 runs (151 to 153 atoms): 32 to 356 s each on 8 vCPUs (AMD EPYC, AMD EPYC 9755, Intel Xeon).", "r²SCAN relaxations of forms, paths and saddles in the DFT code, 59 runs (151 to 153 atoms): 17 to 339 s each on one H100.", "r²SCAN single point, with a search for lower electronic states, in the DFT code, 28 runs (127 to 153 atoms): 32 to 58 s each on one H100.", "PBEsol stresses of the perfect crystal, for its lattice, in the DFT code (1 atoms): 5 s on 16 vCPUs (AMD EPYC).", "PBEsol single point, with a search for lower electronic states, in the DFT code, 15 runs (127 to 153 atoms): 21 to 33 s each on one H100.", "RPBE stresses of the perfect crystal, for its lattice, in the DFT code (1 atoms): 4 s on 16 vCPUs (AMD EPYC).", "RPBE single point, with a search for lower electronic states, in the DFT code, 15 runs (127 to 153 atoms): 16 to 41 s each on one H100.", "r²SCAN single point, with a search for lower electronic states, in the DFT code (152 atoms): 46 s on one H200.", "r²SCAN relaxations of forms, paths and saddles in the DFT code, 7 runs (127 to 128 atoms): 433 to 1,752 s each on 8 vCPUs (Intel Xeon).", "r²SCAN single point, with a search for lower electronic states, in the DFT code (128 atoms): 265 s on 16 vCPUs (AMD EPYC).", "PBEsol single point, with a search for lower electronic states, in the DFT code (128 atoms): 200 s on 16 vCPUs (AMD EPYC).", "RPBE single point, with a search for lower electronic states, in the DFT code (128 atoms): 136 s on 16 vCPUs (AMD EPYC)."]}